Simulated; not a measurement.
{"series": "Adsorption of H2O on H-ended (100) faces", "what_changes": "the semiconductor", "about": "These values are gathered from the members' own records, and the series may have further members that aren't given here. A pair of members is compared in the methods that have both. The methods disagree on it if two put it in opposite orders, each by more than any stated margin, and it's otherwise too close to tell if one is within that margin. Signs are counted likewise. A percentage is null where the mean size is within the margin. Agreement between methods doesn't show that they're right.", "quantities": [{"quantity": "adsorption energy, in eV", "methods_and_checks": ["Plane-wave PAW DFT, with one adsorbate in a periodic slab's cell. A learned potential proposed the poses, r²SCAN+rVV10 relaxed the best, and the other functionals took its lowest structure, which they relaxed again on metals and left as it was elsewhere, so another form may be lower in them. Each value is for the lowest structure found in which the adsorbate stays whole, counted from the clean slab and the free adsorbate, and is negative for binding. A member that reacted in every start, or in effect in its lowest structure, is missing. Reactions weren't searched for and no barrier was calculated, so a member with no remark on a lower product may be only metastable too. Members can also differ in their cell, as each one's coverage shows, and unlike surfaces in their slab's thickness and in how fully they're ended."], "members": [{"member": "diamond(100)-(2×1), with one H on each dimer atom", "note": "1.0 per nm²; no bond to the surface; its class is unchecked against measurements", "r²SCAN+rVV10": -0.15, "rev-vdW-DF2": -0.11, "RPBE-D3": -0.15, "HSE06-D3": -0.13, "ωB97M-V": -0.14}, {"member": "Si(100)-(2×1), with one H on each dimer atom", "note": "0.8 per nm²; no bond to the surface; its class is unchecked against measurements", "r²SCAN+rVV10": -0.25, "rev-vdW-DF2": -0.21, "RPBE-D3": -0.18, "HSE06-D3": -0.23, "ωB97M-V": -0.26}, {"member": "Si₀.₅Ge₀.₅(100)-(2×1), with one H on each dimer atom", "note": "0.8 per nm²; no bond to the surface; its class is unchecked against measurements", "r²SCAN+rVV10": -0.26, "rev-vdW-DF2": -0.22, "RPBE-D3": -0.2, "HSE06-D3": -0.24, "ωB97M-V": -0.27}, {"member": "Ge(100)-(2×1), with one H on each dimer atom", "note": "0.8 per nm²; no bond to the surface; its class is unchecked against measurements", "r²SCAN+rVV10": -0.26, "rev-vdW-DF2": -0.21, "RPBE-D3": -0.21, "HSE06-D3": -0.24, "ωB97M-V": -0.27}, {"member": "GaAs(100)-(2×2), ending in As dimers with one H each", "note": "0.8 per nm²; no bond to the surface; its class is unchecked against measurements", "r²SCAN+rVV10": -0.36, "rev-vdW-DF2": -0.28, "RPBE-D3": -0.27, "HSE06-D3": -0.33, "ωB97M-V": -0.38}, {"member": "InP(100)-(2×2), ending in P dimers with one H each", "note": "0.7 per nm²; no bond to the surface; its class is unchecked against measurements", "r²SCAN+rVV10": -0.43, "rev-vdW-DF2": -0.36, "RPBE-D3": -0.35, "HSE06-D3": -0.39, "ωB97M-V": -0.43}], "agreement": {"margin": 0.05, "all methods": {"on_each_member's_sign": {"agree": 6, "disagree": 0}, "on_each_pair's_order": {"agree": 9, "disagree": 0, "too_close_to_tell": 6}}, "rev-vdW-DF2 against r²SCAN+rVV10": {"on_each_member's_sign": {"agree": 6, "disagree": 0}, "on_each_pair's_order": {"agree": 12, "disagree": 0, "too_close_to_tell": 3}, "mean_difference": 0.0533, "mean_absolute_difference_as_percent_of_the_mean_size": 18.7, "mean_absolute_difference_in_changes_between_members_as_percent_of_their_mean_size": 17.3}, "RPBE-D3 against r²SCAN+rVV10": {"on_each_member's_sign": {"agree": 6, "disagree": 0}, "on_each_pair's_order": {"agree": 10, "disagree": 0, "too_close_to_tell": 5}, "mean_difference": 0.0583, "mean_absolute_difference_as_percent_of_the_mean_size": 20.5, "mean_absolute_difference_in_changes_between_members_as_percent_of_their_mean_size": 31.8}, "HSE06-D3 against r²SCAN+rVV10": {"on_each_member's_sign": {"agree": 6, "disagree": 0}, "on_each_pair's_order": {"agree": 12, "disagree": 0, "too_close_to_tell": 3}, "mean_difference": 0.025, "mean_absolute_difference_as_percent_of_the_mean_size": 8.8, "mean_absolute_difference_in_changes_between_members_as_percent_of_their_mean_size": 7.5}, "ωB97M-V against r²SCAN+rVV10": {"on_each_member's_sign": {"agree": 6, "disagree": 0}, "on_each_pair's_order": {"agree": 11, "disagree": 0, "too_close_to_tell": 4}, "mean_difference": -0.00667, "mean_absolute_difference_as_percent_of_the_mean_size": 3.5, "mean_absolute_difference_in_changes_between_members_as_percent_of_their_mean_size": 10.4}}}]}